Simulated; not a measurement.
{"subject": "a clean grain boundary", "material": "TiSi2 (C54)", "boundary": "(103) twin boundary", "method": "Plane-wave PAW DFT in our DFT code, at 0 K, without vibrations or spin–orbit coupling. The cell is a periodic bicrystal of 120 atoms, with two equivalent boundaries about 12 Å apart. r²SCAN relaxed its atoms (to 0.01 eV/Å, from a shaken start in place of the program's test for saddles) and its third vector, with the other two held at r²SCAN's bulk lattice. The boundary's energy is the bicrystal's excess over the perfect crystal, on the same k-points in the plane. The work of separation is the energy to part one boundary into two faces in the same repeat, so it has no plastic work and no larger reconstruction. The faces are as the cut leaves them, and may keep part of the boundary. r²SCAN relaxed the faces on a coarser mesh, and their energy is on the bicrystal's. The values in PBEsol and RPBE are single points on r²SCAN's structures, scaled evenly to each method's own bulk volume. The bicrystal's mesh has 60 k-points, a Gaussian smearing of 0.15 eV is extrapolated to none, and the smooth cutoff's middle is 450 eV in r²SCAN, 450 eV in PBEsol and 450 eV in RPBE. The search for lower electronic states was on for these energies.", "search": "Potentials only proposed the structures. 643 trials, many with annealing, varied the grains' slide and the boundary's number of atoms, in repeats of up to 2 coincidence cells, at the crystal's own composition. Most ran on the learned potential NEP89, and the learned potential PET-MAD ranked the best. The first two searches, which were independent, ended on the same energy. r²SCAN relaxed 3 candidates, and this is the lowest that ended soundly, or the simplest within 0.003 J/m² plus 0.7% of it. The cut is the weakest that the potential found among 105 flat and wavy ones, with the two weakest compared in r²SCAN.", "lab_check": "Our energies of conducting compounds' boundaries have no lab check, as we found no usable measurement.", "our_tests": "These are of samples from all our crystals. Of 62 boundaries searched again, about three times as long and from other seeds, 4 fell by 3 to 5% in energy and no other by over 1%. In 30, grains 1.7 times as thick changed the energy by 1.3% on average (at most 6.5%), and the excess volume by 0.03 Å (10% of its mean). Relaxing 13 again, with no symmetry and the program's own tolerances and test for saddles, left 12 within 0.5%, while one grain of the other transformed. On six, VASP's r²SCAN was within 3% of our DFT code's in the work of separation, and in the energy within 4%, or 0.003 J/m² for a twin of 0.02.", "doubts": ["Its work of separation is an upper bound, as a larger repeat or a further search may find a weaker cut."], "geometry": {"relation": "The upper grain is the lower one turned by 180° about the boundary's normal.", "disorientation_deg": 61, "lower_grain's_directions": {"x": "[010]", "y": "[-301]"}, "r²SCAN_lattice_constants_A": [4.779, 8.228, 8.521], "space_group": "Fddd", "in_series": ["twins by 180° about the boundary's normal"]}, "boundary_energy_J_m2": {"r²SCAN": 0.776, "PBEsol": 0.758, "RPBE": 0.697}, "work_of_separation_J_m2": {"r²SCAN": 3.26, "PBEsol": 3.84, "RPBE": 2.85}, "agreement": "The methods agree on the sign of the boundary's energy, and span 10% of r²SCAN's value. The methods agree on the sign of the work of separation, and span 30% of r²SCAN's value.", "r²SCAN_form": {"about": "A bond joins unlike atoms within 3.47 Å, so any between like atoms go uncounted. An atom is disturbed if its nearest shells, of twelve or more atoms, lie, as a root mean square, over a tenth of the shortest bond from their places in either grain. A hole's radius is the distance from its middle to the nearest nucleus. Counts are for one boundary.", "excess_volume_A3_per_A2": 0.08, "repeat_in_coincidence_cells": 1, "repeat's_area_A2": 68.6, "the_boundary's_plane_is": "a mirror", "disturbed_atoms_per_nm2": 26.2, "net_bonds_missing_per_nm2": 5.8, "bonds_cut_in_separation_per_nm2": 23.3, "shortest_distances_A": {"bicrystal": {"Si–Si": 2.47, "Si–Ti": 2.5, "Ti–Ti": 2.66}, "bulk": {"Si–Si": 2.52, "Si–Ti": 2.55, "Ti–Ti": 3.19}}, "roomiest_hole's_radius_A": {"bicrystal": 1.96, "bulk": 1.74}}, "r²SCAN_sites": {"about": "The 6 most disturbed of the boundary's unlike sites, and then the bulk's.", "columns": ["element", "height_over_the_boundary_A", "in_each_repeat", "bonds", "shortest_bond_A", "mean_bond_A", "voronoi_volume_A3", "bader_charge_e"], "rows": [["Si", 0.0, 2, 5, 2.66, 2.71, 14.8, -0.64], ["Si", 0.0, 2, 5, 2.56, 2.64, 14.2, -0.67], ["Ti", 0.0, 2, 10, 2.58, 2.66, 14.2, 1.24], ["Ti", 1.33, 4, 9, 2.5, 2.68, 14.3, 1.17], ["Si", 1.25, 4, 5, 2.57, 2.67, 13.8, -0.63], ["Si", 1.23, 4, 4, 2.58, 2.7, 14.1, -0.46], ["Ti", "bulk", null, 10, 2.55, 2.67, 14.0, 1.25], ["Si", "bulk", null, 5, 2.55, 2.67, 13.9, -0.62]]}, "r²SCAN_other_forms": [{"repeat_in_coincidence_cells": 1, "boundary_energy_J_m2": 0.929, "excess_volume_A3_per_A2": 0.09}, {"repeat_in_coincidence_cells": 1, "boundary_energy_J_m2": 1.027, "excess_volume_A3_per_A2": 0.05}], "r²SCAN_structure": {"about": "The relaxed bicrystal, in Cartesian Å. One boundary lies at z = 12.29, and the other at about 0.", "cell": [[8.228, 0.0, 0.0], [0.0, 8.339, 0.0], [0.0, 0.0, 24.576]], "atoms": ["Si 1.72 7.99 0.00", "Si 3.76 3.93 0.00", "Si 4.47 8.09 0.00", "Si 6.51 3.82 0.00", "Ti 1.01 3.95 0.00", "Ti 7.21 8.12 0.00", "Si 5.94 6.09 1.23", "Si 2.29 1.92 1.23", "Si 7.92 1.92 1.25", "Si 0.31 6.09 1.25", "Ti 3.09 6.13 1.33", "Ti 5.14 1.96 1.33", "Ti 7.19 4.07 2.45", "Ti 1.04 8.24 2.45", "Si 1.75 4.07 2.47", "Si 6.47 8.24 2.47", "Si 4.41 4.09 2.48", "Si 3.82 8.26 2.48", "Ti 5.14 6.20 3.69", "Ti 3.09 2.03 3.69", "Si 0.31 2.01 3.70", "Si 7.92 6.18 3.70", "Si 5.87 2.02 3.72", "Si 2.36 6.19 3.72", "Si 6.48 4.15 4.92", "Si 1.75 8.32 4.92", "Ti 7.20 8.31 4.92", "Ti 1.03 4.14 4.92", "Si 4.42 8.31 4.93", "Si 3.81 4.14 4.93", "Si 5.86 6.25 6.14", "Si 7.92 2.08 6.14", "Si 0.31 6.25 6.14", "Si 2.37 2.08 6.14", "Ti 5.15 2.08 6.14", "Ti 3.08 6.25 6.14", "Si 4.42 4.20 7.35", "Si 3.81 0.03 7.35", "Ti 7.20 4.20 7.36", "Ti 1.03 0.03 7.36", "Si 1.75 4.19 7.37", "Si 6.48 0.02 7.37", "Si 5.87 2.14 8.57", "Si 2.36 6.31 8.57", "Si 7.92 6.33 8.59", "Si 0.31 2.16 8.59", "Ti 5.14 6.31 8.60", "Ti 3.09 2.14 8.60", "Si 3.82 4.25 9.80", "Si 4.41 0.08 9.80", "Si 1.75 0.10 9.82", "Si 6.47 4.27 9.82", "Ti 1.04 4.27 9.83", "Ti 7.19 0.10 9.83", "Ti 5.14 2.21 10.96", "Ti 3.09 6.38 10.96", "Si 7.92 2.25 11.04", "Si 0.31 6.42 11.04", "Si 2.29 2.25 11.05", "Si 5.94 6.42 11.05", "Si 6.51 0.35 12.29", "Si 4.47 4.41 12.29", "Si 3.76 0.24 12.29", "Si 1.72 4.52 12.29", "Ti 7.21 4.39 12.29", "Ti 1.01 0.22 12.29", "Si 2.29 2.25 13.52", "Si 5.94 6.42 13.52", "Si 0.31 6.42 13.54", "Si 7.92 2.25 13.54", "Ti 5.14 2.21 13.62", "Ti 3.09 6.38 13.62", "Ti 1.04 4.27 14.74", "Ti 7.19 0.10 14.74", "Si 6.47 4.27 14.76", "Si 1.75 0.10 14.76", "Si 3.82 4.25 14.77", "Si 4.41 0.08 14.77", "Ti 3.09 2.14 15.97", "Ti 5.14 6.31 15.97", "Si 7.92 6.33 15.99", "Si 0.31 2.16 15.99", "Si 2.36 6.31 16.01", "Si 5.87 2.14 16.01", "Si 1.75 4.19 17.20", "Si 6.48 0.02 17.20", "Ti 1.03 0.03 17.21", "Ti 7.20 4.20 17.21", "Si 3.81 0.03 17.22", "Si 4.42 4.20 17.22", "Si 2.37 2.08 18.43", "Si 0.31 6.25 18.43", "Si 7.92 2.08 18.43", "Si 5.86 6.25 18.43", "Ti 3.08 6.25 18.43", "Ti 5.15 2.08 18.43", "Si 3.81 4.14 19.64", "Si 4.42 8.31 19.64", "Ti 1.03 4.14 19.65", "Ti 7.20 8.31 19.65", "Si 6.48 4.15 19.66", "Si 1.75 8.32 19.66", "Si 2.36 6.19 20.85", "Si 5.87 2.02 20.85", "Si 0.31 2.01 20.88", "Si 7.92 6.18 20.88", "Ti 3.09 2.03 20.89", "Ti 5.14 6.20 20.89", "Si 4.41 4.09 22.09", "Si 3.82 8.26 22.09", "Si 6.47 8.24 22.11", "Si 1.75 4.07 22.11", "Ti 7.19 4.07 22.12", "Ti 1.04 8.24 22.12", "Ti 3.09 6.13 23.24", "Ti 5.14 1.96 23.24", "Si 0.31 6.09 23.33", "Si 7.92 1.92 23.33", "Si 5.94 6.09 23.34", "Si 2.29 1.92 23.34"]}, "run_times": ["search for the boundary's low forms, on the learned potential NEP89 (in LAMMPS) and the learned potential PET-MAD, 2 runs: 532 to 737 s each on 16 vCPUs (AMD EPYC).", "r²SCAN relaxation of the bulk, in our DFT code (6 atoms): 95 s on 16 vCPUs (AMD EPYC).", "r²SCAN relaxation of one form of the boundary, with single points of it and of the perfect crystal, in our DFT code, 3 runs (120 atoms): 320 to 454 s each on 16 vCPUs (AMD EPYC, Intel Xeon).", "r²SCAN single points of the bicrystal and the perfect crystal, in our DFT code, 3 runs (120 atoms): 336 to 592 s each on 32 vCPUs (AMD EPYC, Intel Xeon).", "search for the weakest cut, on the learned potential PET-MAD (120 atoms): 101 s on 16 vCPUs (AMD EPYC).", "r²SCAN relaxation and single point of the cleaved cell, in our DFT code, 2 runs (120 atoms): 602 to 624 s each on 32 vCPUs (AMD EPYC).", "PBEsol relaxation of the bulk, in our DFT code (6 atoms): 78 s on 16 vCPUs (AMD EPYC).", "PBEsol single points of the bicrystal and the perfect crystal, in our DFT code (120 atoms): 304 s on 16 vCPUs (AMD EPYC).", "PBEsol single point of the cleaved cell, in our DFT code (120 atoms): 459 s on 32 vCPUs (Intel Xeon).", "RPBE relaxation of the bulk, in our DFT code (6 atoms): 65 s on 16 vCPUs (AMD EPYC).", "RPBE single points of the bicrystal and the perfect crystal, in our DFT code (120 atoms): 399 s on 16 vCPUs (AMD EPYC).", "RPBE single point of the cleaved cell, in our DFT code (120 atoms): 262 s on 32 vCPUs (AMD EPYC)."]}